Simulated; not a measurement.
{"material": "amorphous Sb₂₄Ge₅Se₅₃.₂Te₁₇.₈", "family": "chalcogenide glasses", "design": {"Ge": 5, "As": 0, "Sb": 24, "Si": 0, "Ga": 0, "chalcogens": {"Se": 75, "Te": 25}}, "nominal_atomic_percent": {"Sb": 24, "Ge": 5, "Se": 53.25, "Te": 17.75}, "method": "One small cell of this glass. Two learned potentials were used, both NEPs fitted to r²SCAN-D3. The second is the first, fitted further with 1,739 structures of Sb with S, Se or Te. The second quenched this cell from the melt, at the density of its own larger glasses. The first's quench, which is also among the runs, only gave the glass's own record its density. r²SCAN-D3 in the DFT code relaxed the atoms without spin, with the volume held, and HSE06 was run on the result. A gap lies between a cell's highest filled and lowest empty levels at Γ. The gap without tail states leaves about four orbitals per hundred atoms out of each band. The formation energy is from the elements' crystals, with no correction. The quench is many orders of magnitude faster than any real melt's, and the glass has no hydrogen or pores, so a deposited film may be denser or lighter. This composition may crystallise or unmix when it is really melted. The potentials' structures are approximate, which can leave the gaps a little too narrow, and the second's haven't been compared with measurements.", "check_against_measurements": "None of these values has been checked against measurements.", "atoms_in_the_cell": {"Ge": 4, "Sb": 20, "Se": 43, "Te": 14}, "shows_crystalline_order": false, "formation_energy_ev_per_atom": -0.121, "r2scan_gap_ev": null, "r2scan_gap_without_tail_states_ev": 1.391, "hse06_gap_ev": null, "hse06_gap_without_tail_states_ev": 1.786, "relaxation": {"converged": true, "largest_force_left_ev_per_angstrom": 0.039}, "structure_from_the_learned_potential": {"cubic_cell_side_angstrom": 13.704, "positions_angstrom": {"Ge": [[11.461, 3.857, 6.726], [13.05, 7.894, 1.873], [1.943, 9.4, 7.573], [6.005, 0.854, 4.849]], "Sb": [[5.101, 8.086, 5.107], [3.553, 12.287, 6.996], [3.804, 13.211, 10.636], [7.693, 10.751, 9.549], [7.662, 8.22, 12.231], [1.614, 4.563, 3.052], [2.397, 1.211, 1.787], [8.436, 0.809, 8.863], [7.055, 4.095, 4.821], [5.229, 6.79, 9.049], [11.04, 6.36, 4.431], [8.983, 7.726, 7.5], [11.426, 11.536, 9.38], [0.936, 5.408, 9.859], [9.074, 4.611, 9.969], [2.372, 10.271, 2.822], [13.336, 3.705, 12.58], [11.506, 12.304, 5.813], [0.377, 12.089, 0.219], [3.58, 3.201, 6.906]], "Se": [[9.583, 0.303, 5.277], [5.909, 9.876, 11.286], [0.445, 2.247, 3.155], [0.463, 11.684, 10.992], [4.221, 2.001, 11.403], [9.452, 8.784, 10.383], [13.626, 8.56, 8.638], [2.991, 3.708, 1.031], [3.65, 7.346, 2.903], [3.551, 10.354, 9.021], [13.54, 2.663, 6.651], [4.923, 10.614, 4.562], [10.276, 3.629, 4.698], [2.387, 5.81, 12.051], [11.483, 12.455, 13.543], [5.999, 13.082, 9.094], [1.159, 8.974, 0.778], [1.255, 4.526, 6.539], [1.339, 11.156, 6.101], [7.732, 5.364, 7.792], [6.58, 2.23, 3.032], [10.023, 10.707, 7.275], [3.997, 4.493, 9.147], [2.434, 0.346, 8.601], [12.668, 8.611, 4.059], [3.679, 0.453, 4.793], [11.771, 6.22, 6.96], [9.627, 12.942, 10.713], [8.772, 7.551, 4.883], [10.706, 2.862, 8.757], [2.888, 7.519, 6.464], [1.134, 0.774, 13.233], [0.812, 2.879, 10.412], [6.563, 6.054, 11.212], [7.601, 2.563, 10.581], [3.694, 11.232, 0.738], [6.628, 2.232, 6.729], [0.719, 12.368, 2.878], [12.466, 5.84, 11.333], [12.245, 13.551, 7.961], [6.784, 9.226, 7.547], [13.225, 5.505, 1.746], [4.53, 4.832, 5.098]], "Te": [[8.0, 4.3, 0.047], [0.12, 9.195, 11.146], [3.245, 7.951, 10.936], [10.021, 2.743, 1.098], [5.338, 7.372, 0.987], [10.953, 2.163, 12.286], [5.983, 11.786, 1.716], [5.32, 1.541, 13.63], [7.181, 13.227, 13.332], [7.554, 12.459, 4.892], [7.568, 6.131, 2.097], [9.29, 9.589, 1.798], [11.065, 8.247, 0.204], [10.522, 12.04, 2.118]]}}, "structure_relaxed_by_dft": {"cubic_cell_side_angstrom": 13.704, "positions_angstrom": {"Ge": [[11.231, 3.964, 6.547], [13.022, 7.696, 1.837], [1.858, 9.613, 7.455], [6.087, 0.595, 4.873]], "Sb": [[4.827, 8.067, 5.309], [3.74, 12.425, 7.02], [4.062, 13.1, 10.699], [7.642, 10.864, 9.875], [7.65, 8.039, 12.256], [1.574, 4.52, 3.163], [2.29, 1.135, 1.758], [9.089, 1.136, 8.69], [6.959, 3.932, 5.067], [5.412, 6.39, 8.59], [10.73, 6.757, 4.268], [9.064, 8.129, 7.592], [11.472, 11.748, 9.502], [1.426, 5.371, 9.821], [8.746, 4.721, 10.248], [2.258, 10.196, 2.918], [13.425, 4.272, 12.496], [11.442, 12.027, 5.805], [0.746, 11.925, 0.043], [3.347, 3.031, 6.784]], "Se": [[9.67, 13.61, 4.758], [6.068, 10.039, 11.765], [0.635, 2.122, 3.537], [0.812, 11.693, 10.729], [4.272, 1.866, 11.699], [9.517, 8.47, 10.639], [13.521, 8.828, 8.493], [2.82, 3.649, 1.017], [3.827, 7.287, 2.983], [3.631, 10.205, 8.852], [13.322, 2.767, 6.447], [4.802, 10.561, 4.707], [9.935, 3.343, 4.776], [2.471, 5.965, 12.236], [11.872, 11.84, 13.124], [6.196, 12.99, 9.156], [1.214, 8.71, 0.864], [1.087, 4.592, 6.644], [1.406, 11.527, 6.154], [7.809, 5.489, 7.787], [6.882, 2.045, 3.179], [9.775, 10.963, 7.503], [4.183, 4.111, 9.053], [2.671, 0.442, 8.804], [12.489, 8.692, 3.917], [3.782, 0.274, 4.647], [11.722, 6.285, 6.647], [9.904, 13.427, 10.723], [8.683, 8.248, 4.969], [10.742, 3.297, 8.871], [2.366, 7.669, 6.18], [0.927, 0.776, 13.307], [0.696, 2.969, 10.44], [6.154, 6.067, 11.065], [7.494, 2.463, 10.323], [3.806, 10.897, 0.881], [6.42, 1.996, 6.797], [0.601, 12.264, 2.698], [12.698, 6.159, 10.826], [12.228, 13.558, 7.803], [6.747, 9.262, 7.956], [12.976, 5.313, 2.079], [4.322, 4.618, 5.004]], "Te": [[7.598, 4.226, 0.094], [0.396, 9.206, 10.983], [3.097, 8.15, 11.058], [9.773, 2.777, 0.922], [5.718, 7.9, 1.449], [11.041, 2.739, 12.212], [6.067, 11.747, 2.029], [5.211, 1.575, 0.308], [6.939, 13.184, 13.516], [7.535, 12.091, 5.016], [7.613, 6.04, 2.225], [9.33, 9.346, 1.297], [11.225, 7.947, 13.642], [10.526, 11.884, 1.525]]}}, "notes_on_the_results": {"why_null": "Values of r2scan_gap_ev and hse06_gap_ev that aren't known to be sound are left out."}, "run_times": ["the first learned potential's quench at 0.5 K/ps in LAMMPS, 4 melts to a run, 4 runs (400 atoms): 4,188 to 5,631 s each on 4 vCPUs (AMD EPYC, Intel Xeon).", "the second learned potential's quench at 0.5 K/ps in LAMMPS, 16 melts to a run: 6,504 s on 16 vCPUs (AMD EPYC).", "the second learned potential's quench of small cells in LAMMPS, 6 cells to a run: 136 s on 8 vCPUs (Intel Xeon).", "r²SCAN-D3 relaxation of the atoms in the DFT code, 6 cells to a run: 602 s on 16 vCPUs (AMD EPYC).", "HSE06 single point, 6 cells to a run: 459 s on 16 vCPUs (Intel Xeon).", "r²SCAN-D3 single point, 6 cells to a run: 66 s on 16 vCPUs (Intel Xeon)."]}